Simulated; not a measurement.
{"material": "amorphous Si₇₀Y₃₀ oxynitride with 40% N", "family": "silicate, aluminate and oxynitride glasses", "design": {"Al": 0, "Mg": 0, "Sr": 0, "La": 0, "Y": 30, "Sc": 0, "Ta": 0, "Ti": 0, "nitrogen": 40}, "nominal_atomic_percent": {"Si": 27.54, "Y": 11.8, "O": 36.39, "N": 24.26}, "method": "One small cell of this glass, which a learned potential quenched from the melt. r²SCAN in the DFT code relaxed the atoms without spin, in a cell whose volume the potential had set, and HSE06 was run on the result. A gap lies between a cell's highest filled and lowest empty levels at Γ, so tail and defect states count. The formation energy is from the elements' crystals and O₂ and N₂ molecules, with no correction. The quench is many orders of magnitude faster than any real melt's, and the glass has no hydrogen or pores, so a deposited film may be denser or lighter. This composition may crystallise, unmix or lose nitrogen when it is really melted.", "check_against_measurements": "None of these values has been checked against measurements.", "atoms_in_the_cell": {"N": 19, "O": 29, "Si": 22, "Y": 9}, "shows_crystalline_order": false, "formation_energy_ev_per_atom": -2.395, "r2scan_gap_ev": 3.72, "hse06_gap_ev": 4.627, "relaxation": {"converged": true, "steps": 6, "energy_change_ev": -0.104, "largest_force_left_ev_per_angstrom": 0.04}, "structure_from_the_learned_potential": {"cubic_cell_side_angstrom": 10.046, "positions_angstrom": {"N": [[3.445, 9.295, 4.317], [4.84, 6.914, 4.119], [9.216, 4.334, 0.484], [8.514, 9.088, 2.747], [2.641, 7.675, 9.209], [1.846, 1.631, 4.342], [0.002, 5.363, 5.513], [1.429, 5.981, 1.09], [0.251, 1.169, 1.922], [4.75, 1.912, 4.142], [4.755, 2.716, 7.044], [7.762, 8.403, 7.95], [3.03, 0.541, 6.666], [1.382, 5.506, 7.896], [1.724, 7.819, 6.292], [6.566, 8.817, 5.441], [5.749, 0.326, 8.05], [9.119, 3.784, 7.678], [0.949, 8.813, 0.981]], "O": [[10.03, 7.721, 4.385], [9.327, 2.637, 3.988], [6.702, 3.277, 5.344], [7.53, 6.765, 4.049], [3.667, 4.87, 2.617], [8.875, 6.853, 9.92], [5.55, 9.018, 2.507], [6.514, 6.124, 6.279], [4.448, 5.765, 8.274], [0.245, 8.245, 8.263], [3.669, 1.562, 9.16], [1.309, 3.617, 2.529], [3.343, 1.102, 2.13], [0.966, 2.532, 9.3], [9.142, 6.247, 2.381], [3.351, 7.748, 1.902], [6.507, 4.208, 9.603], [8.64, 9.526, 0.177], [8.189, 2.308, 9.716], [7.037, 3.802, 2.129], [6.302, 1.275, 1.6], [5.459, 7.733, 9.452], [2.274, 6.168, 4.226], [7.832, 0.667, 6.485], [0.415, 0.807, 6.563], [4.228, 4.448, 5.119], [1.644, 3.192, 6.64], [3.124, 3.763, 0.554], [4.176, 8.159, 7.048]], "Si": [[8.766, 7.55, 3.309], [6.775, 9.499, 7.002], [0.621, 2.221, 3.189], [3.338, 0.957, 3.783], [4.169, 7.355, 8.527], [3.112, 8.95, 6.032], [5.058, 3.045, 5.396], [7.632, 3.654, 0.623], [1.033, 6.635, 5.14], [1.697, 1.604, 6.065], [9.576, 3.222, 9.23], [4.277, 8.263, 3.164], [2.1, 7.607, 0.855], [0.44, 4.473, 6.891], [9.68, 9.684, 1.628], [4.311, 1.188, 7.701], [6.273, 7.186, 5.091], [1.514, 7.177, 7.959], [8.926, 8.313, 9.154], [9.756, 5.862, 0.914], [3.787, 5.595, 4.094], [2.291, 4.59, 1.682]], "Y": [[6.261, 9.653, 0.299], [6.786, 0.43, 3.668], [6.744, 6.091, 8.385], [9.453, 9.12, 6.226], [7.161, 2.486, 7.506], [4.895, 2.842, 1.861], [3.128, 3.947, 8.381], [8.226, 4.419, 4.209], [1.959, 0.969, 0.419]]}}, "structure_relaxed_by_dft": {"cubic_cell_side_angstrom": 10.046, "positions_angstrom": {"N": [[3.458, 9.292, 4.324], [4.845, 6.905, 4.104], [9.206, 4.333, 0.484], [8.516, 9.099, 2.771], [2.647, 7.684, 9.212], [1.827, 1.618, 4.358], [0.001, 5.36, 5.519], [1.417, 5.971, 1.09], [0.243, 1.169, 1.922], [4.767, 1.891, 4.145], [4.782, 2.712, 7.032], [7.768, 8.405, 7.92], [3.037, 0.555, 6.669], [1.374, 5.507, 7.933], [1.712, 7.83, 6.304], [6.492, 8.822, 5.438], [5.764, 0.334, 8.059], [9.133, 3.777, 7.683], [0.954, 8.796, 1.033]], "O": [[0.01, 7.728, 4.368], [9.342, 2.653, 4.004], [6.713, 3.299, 5.332], [7.546, 6.781, 4.08], [3.647, 4.866, 2.613], [8.855, 6.847, 9.905], [5.529, 9.025, 2.491], [6.504, 6.122, 6.284], [4.446, 5.777, 8.253], [0.246, 8.247, 8.28], [3.684, 1.589, 9.164], [1.314, 3.591, 2.514], [3.317, 1.106, 2.149], [0.986, 2.549, 9.321], [9.135, 6.246, 2.382], [3.353, 7.738, 1.898], [6.507, 4.186, 9.601], [8.658, 9.524, 0.182], [8.203, 2.322, 9.705], [7.044, 3.796, 2.131], [6.302, 1.282, 1.559], [5.456, 7.744, 9.431], [2.274, 6.16, 4.248], [7.803, 0.656, 6.415], [0.406, 0.835, 6.605], [4.248, 4.448, 5.097], [1.651, 3.197, 6.655], [3.132, 3.766, 0.551], [4.175, 8.156, 7.043]], "Si": [[8.77, 7.551, 3.317], [6.769, 9.499, 6.985], [0.62, 2.214, 3.189], [3.329, 0.961, 3.798], [4.169, 7.361, 8.52], [3.114, 8.959, 6.035], [5.071, 3.051, 5.384], [7.628, 3.642, 0.622], [1.026, 6.639, 5.144], [1.692, 1.613, 6.083], [9.592, 3.22, 9.235], [4.272, 8.259, 3.162], [2.088, 7.592, 0.861], [0.438, 4.48, 6.904], [9.684, 9.678, 1.65], [4.324, 1.195, 7.709], [6.262, 7.183, 5.099], [1.513, 7.18, 7.966], [8.914, 8.312, 9.143], [9.743, 5.856, 0.909], [3.78, 5.593, 4.084], [2.282, 4.574, 1.674]], "Y": [[6.297, 9.666, 0.265], [6.756, 0.424, 3.682], [6.736, 6.086, 8.391], [9.492, 9.136, 6.225], [7.178, 2.474, 7.492], [4.869, 2.815, 1.848], [3.138, 3.941, 8.387], [8.231, 4.423, 4.179], [1.955, 0.939, 0.406]]}}, "run_times": ["a learned potential's quench at 7 K/ps in LAMMPS, 4 melts to a run, 4 runs (399 atoms): 4,583 to 5,298 s each on 4 vCPUs (AMD EPYC).", "a learned potential's quench of 6 small cells in LAMMPS (79 atoms): 257 s on 4 vCPUs (AMD EPYC).", "r²SCAN relaxation, 6 runs (79 to 81 atoms): 21 to 107 s each on 16 vCPUs (AMD EPYC).", "r²SCAN single point, 6 runs (79 to 81 atoms): 6 to 12 s each on 16 vCPUs (AMD EPYC, Intel Xeon).", "HSE06 single point, 6 runs (79 to 81 atoms): 11 to 25 s each on 16 vCPUs (AMD EPYC)."]}